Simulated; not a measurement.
{"formula": "Ba2Mg3Ge4", "space_group": "C2/m", "property": "plasma frequency and Fermi velocity", "method": {"name": "r²SCAN", "program": "The DFT code and BoltzTraP2 26.3.1", "known_error": "In our tests on 28 metals, its plasma frequencies missed the measured ones by 13% in the median and were mostly too high, most of all in the magnets Fe and FeSn, at 1.7 and 2.6 times the measured."}, "notes": ["BoltzTraP2 interpolated the bands from 2482 irreducible k-points. The sums over the Fermi surface are at 300 K, without spin–orbit coupling. The plasma frequency is Drude's, unscreened. All electrons are taken to have one mean free path λ, which isn't calculated. Correlations that make electrons heavier are left out."], "structure": {"cell": {"a": 12.428, "b": 4.639, "c": 15.87, "beta": 94.16}, "sites": [["Ba", "4i", 0.0582, 0, 0.3678], ["Ba", "4i", 0.1555, 0, 0.0925], ["Mg", "4i", 0.1066, 0, 0.8438], ["Mg", "4i", 0.2204, 0, 0.5687], ["Mg", "4i", 0.3344, 0, 0.2974], ["Ge", "4i", 0.278, 0, 0.7444], ["Ge", "4i", 0.3957, 0, 0.4699], ["Ge", "4i", 0.4313, 0, 0.0555], ["Ge", "4i", 0.4825, 0, 0.7914]], "relaxed_in": "r²SCAN", "starting_structure": "a guess, made by putting other elements into another crystal's structure, and relaxing or resizing it with learned potentials"}, "values": {"plasma_frequency_eV": 1.9, "rms_fermi_velocity_1e5_m_per_s": 3.39, "resistivity_times_mean_free_path_1e-16_ohm_m2": 50.6, "lowest_plasma_frequency_eV": 1.51, "highest_plasma_frequency_eV": 2.16, "resistivity_times_mean_free_path_along_best_axis_1e-16_ohm_m2": 36.8, "resistivity_times_mean_free_path_along_worst_axis_1e-16_ohm_m2": 74.8}, "ground_state": {"method": "r²SCAN", "program": "dft", "energy_above_hull_meV_per_atom": 7, "magnetic_order": "none"}, "notes_on_the_results": {"notes": ["The plasma frequency is 2.16 eV at 6° from the normal to the bc plane, 1.97 along b and 1.51 at 6° from c, with a root mean square of 1.90. On their own k-mesh, these sums have 0.30 states per eV and atom at the Fermi level.", "The resistivity times λ is 36.8 × 10⁻¹⁶ Ω m² at 4° from the normal to the bc plane, 53.3 along b and 74.8 at 4° from c, with a harmonic mean of 50.6."]}, "run_times": {"this_property": ["r²SCAN single point with band energies, 10 runs (18 atoms, 120 k-points): from 14 s (bands at 50 k-points) to 2.3 min (bands at 1,241 k-points) on 16 vCPUs (AMD EPYC), summing to 11 min.", "BoltzTraP2, band interpolation and Boltzmann transport, 5 runs (18 atoms): from 2 s (8 bands, 50 irreducible k-points) to 24 s (8 bands, 2,482 irreducible k-points) on 4 vCPUs (Intel Xeon), summing to 35 s.", "Together these used 2.9 vCPU-hours."]}}